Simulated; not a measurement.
{"series": "Thermal ALD on MnP-type RhSi(011) with SiH3Cl", "what_changes": "the metal's precursor", "about": "These values are gathered from the members' own records, and the series may have further members that aren't given here. A pair of members is compared in the methods that have both. The methods disagree on it if two put it in opposite orders, each by more than any stated margin, and it's otherwise too close to tell if one is within that margin. Signs are counted likewise. A percentage is null where the mean size is within the margin. Agreement between methods doesn't show that they're right.", "quantities": [{"quantity": "the lowest temperature at which the film grows, limited or not, in K"}, {"quantity": "the lowest temperature at which the precursor by itself goes on depositing its metal, or a carbide, nitride, oxide or phosphide of it, in K", "methods_and_checks": ["Our own mean-field simulations of thermal ALD on one face of the film, every 25 °C from 50 to 650 °C, with rate constants from plane-wave DFT: rev-vdW-DF2's structures and vibrations, and each functional's single points. The model has only the film's own surface and buries free carbon only where a quantity says so, so it can miss the decomposition that ends a real window. It assumes that by-products never return, so that an uphill cycle can run, that a dose of Si or B limits itself, and that just one layer of a compound film can react in a cycle, and mixes freely. It also assumes that H and a co-reactant's own species don't crowd the precursor's, though in DFT's layers they do. Many windows rest on that, so a note gives rev-vdW-DF2's value with shared crowding where it differs. Each cycle has its own list of steps, whose choice can change a carbon-bearing precursor's growth hundreds of times, and decide whether there is any. A full layer can jam, since a step's products need their whole size in it, which can give a false lack of growth. Growth can be very sensitive to those sizes: making one residue 7% smaller cut one cycle's a hundredfold, and giving fragments that differ only in H their own sizes, in place of one, moved some onsets by over 200 K, in several functionals alike. Growth counts as the film's where it's near its composition, the precursor doesn't go on depositing with its residues, and no one foreign solid stays favoured, with over one atom a nm² of its foreign elements on the face, through all the doses (in unlimited growth, the precursor's) of the last cycle, or of most of the last ones where they swing. One usually is after some dose, so a real film may be impure. Growth doesn't count as self-limited where a longer dose of the precursor, or of a co-reactant with Al or Zn, was found to raise the deposit steeply, to several layers. All four functionals put every checked deposition from a halide, a carbonyl or RuO4 too far uphill, by about half of its enthalpy's mean size, so a lack of growth, or etching, may be false even where they agree. This model missed our pass mark against published processes (70% of each outcome right, and temperatures within 50 K, better than guessing their median and 75% in order). So did an earlier version, whose cases guided its changes. It ran at its own doses, on flat faces, and is fitted to no case, but wasn't built blind to any. Growth counted, self-limited or not, at any temperature that the paper tried, unless one foreign solid stayed favoured. The figures are rev-vdW-DF2's. Its new cases are too few for a pass. Of 6 processes that grew the metal, it grew it in 3, but all of those are just old cases with one more dose. In 6 that grew an oxide or a nitride, it grew no metal, but nothing else either. For 7 precursors, its temperatures of decomposition were a mean 219 K from the published ones (42% of the absolute temperature; +162 K with its sign), or 120 K (23%; +40 K) if their carbon can become graphite, against 85 K for guessing their median. Many of the published ones are only upper bounds, and one is disputed. On the old cases, which are no test of the changes, it grew the metal in 19 of the 24 that did (RPBE in 4, and rev-vdW-DF2 in 2 if every adsorbate crowds every other), and wrongly in 3 of the 11 that didn't. It was off by 78 K (16%; +58 K) in 18 lowest reported temperatures of growth, against 47 K for guessing, and by 267 K (50%; +255 K) in 8 of decomposition, or 126 K (24%; +37 K) with graphite, against 86 K. Temperatures outside 50 to 650 °C count as those ends, and without graphite 9 of the 15 precursors didn't decompose below 650 °C. Most of the processes that grew the metal burn the ligands of Ru, Rh or Ir, and none confirms the model's growth from a chloride, or of a silicide or an aluminide. The model also missed our pass mark on published processes for Co, Cu, Ni, Pt, W and four nitrides, with no silicide or aluminide among them. They were listed beforehand, but the model was then changed after runs on closely related cycles, and a few weren't calculated. In rev-vdW-DF2 it grew the metal in 13 of 15 that did (7 if every adsorbate crowds every other, and 4 in RPBE), though two of those were only a Cu precursor's own decomposition. The count stayed at 13 until more of nitrogen's steps were added, which made it 14, but that came after these results had been seen, so the gain is no test. It grew the metal in just 2 of 12 more that had been set aside as poorer tests. It grew a conducting nitride in 2 of 10 that did, and only from 450 °C. Of 28 that gave an oxide, another nitride or nothing, it wrongly grew the conductor in 11 (4 with that crowding), and nothing in 14. With O₂ or O₃ as the only co-reactant, all 12 processes of Co, Cu, Ni and W really gave oxides, but it gave the metal in 7. It was off by a mean 122 K (23% of the absolute temperature; +89 K with its sign) in 11 lowest reported temperatures of growth, most of all on the nitrides, against 79 K for guessing their median. In 11 temperatures of decomposition, many only bounds and none on Cu or Ni, it was off by 264 K (51%; +264 K), or 135 K (26%; +84 K) with graphite, against 66 K. Those figures count as 650 °C the 2 that didn't grow below that, and the 7 that didn't decompose (1 with graphite)."], "members": [{"member": "Rh(C2H4)2Cp", "note": "No temperature can be given in rev-vdW-DF2, r²SCAN+rVV10, optB88-vdW and RPBE. The precursor's carbon has no sink in the model's main runs, so any that stays shuts the face, and limits the growth by assumption. A lack of deposition by the precursor alone, or a window's upper end, is therefore no sign that it's stable. In the other limit, if its carbon can also become graphite with no barrier, which may be too easy, the precursor alone first goes on depositing at 600 °C in rev-vdW-DF2."}, {"member": "Rh(CH2CHCH2)(CO)2", "note": "Any metal from the precursor by itself grows at this compound face's rates, though it would soon cover the face, so such growth may be false. The precursor's carbon has no sink in the model's main runs, so any that stays shuts the face, and limits the growth by assumption. A lack of deposition by the precursor alone, or a window's upper end, is therefore no sign that it's stable.", "rev-vdW-DF2": 573.0, "r²SCAN+rVV10": 598.0, "optB88-vdW": 598.0, "RPBE": 498.0}, {"member": "Rh(CH2CHCH2)3", "note": "With shared crowding, 598 K. Any metal from the precursor by itself grows at this compound face's rates, though it would soon cover the face, so such growth may be false. As the precursor lands, a ligand already lets go of much of its hold on the metal, so its binding includes that, and its first barriers aren't those of the whole molecule. Whether a search finds such a form is partly chance, and can make similar precursors' binding differ by over 2 eV. The precursor's carbon has no sink in the model's main runs, so any that stays shuts the face, and limits the growth by assumption. A lack of deposition by the precursor alone, or a window's upper end, is therefore no sign that it's stable.", "rev-vdW-DF2": 573.0, "r²SCAN+rVV10": 623.0, "optB88-vdW": 623.0, "RPBE": 598.0}, {"member": "Rh(Me-amd)(CO)2", "note": "Any metal from the precursor by itself grows at this compound face's rates, though it would soon cover the face, so such growth may be false. As the precursor lands, a ligand already lets go of much of its hold on the metal, so its binding includes that, and its first barriers aren't those of the whole molecule. Whether a search finds such a form is partly chance, and can make similar precursors' binding differ by over 2 eV. The precursor's carbon has no sink in the model's main runs, so any that stays shuts the face, and limits the growth by assumption. A lack of deposition by the precursor alone, or a window's upper end, is therefore no sign that it's stable. In the other limit, if its carbon can also become graphite with no barrier, which may be too easy, the precursor alone first goes on depositing at 175 °C in rev-vdW-DF2.", "r²SCAN+rVV10": 473.0, "optB88-vdW": 423.0, "RPBE": 473.0}, {"member": "Rh(acac)(CO)2", "note": "No temperature can be given in r²SCAN+rVV10. Any metal from the precursor by itself grows at this compound face's rates, though it would soon cover the face, so such growth may be false. As the precursor lands, a ligand already lets go of much of its hold on the metal, so its binding includes that, and its first barriers aren't those of the whole molecule. Whether a search finds such a form is partly chance, and can make similar precursors' binding differ by over 2 eV. The precursor's carbon has no sink in the model's main runs, so any that stays shuts the face, and limits the growth by assumption. A lack of deposition by the precursor alone, or a window's upper end, is therefore no sign that it's stable. In the other limit, if its carbon can also become graphite with no barrier, which may be too easy, the precursor alone first goes on depositing at 575 °C in rev-vdW-DF2. Near or below the simulated amounts of O*, DFT's layers rebuild the face or react, so their saturation is unsure, and a real face may go on reacting.", "rev-vdW-DF2": 848.0, "optB88-vdW": 898.0, "RPBE": 823.0}, {"member": "Rh(acac)3", "note": "No temperature can be given in r²SCAN+rVV10 and RPBE. With shared crowding, 748 K. Any metal from the precursor by itself grows at this compound face's rates, though it would soon cover the face, so such growth may be false. The precursor's carbon has no sink in the model's main runs, so any that stays shuts the face, and limits the growth by assumption. A lack of deposition by the precursor alone, or a window's upper end, is therefore no sign that it's stable. In the other limit, if its carbon can also become graphite with no barrier, which may be too easy, the precursor alone first goes on depositing at 375 °C in rev-vdW-DF2.", "rev-vdW-DF2": 673.0, "optB88-vdW": 923.0}, {"member": "RhCl3", "note": "Any metal from the precursor by itself grows at this compound face's rates, though it would soon cover the face, so such growth may be false. In rev-vdW-DF2, if it is as volatile as RhI3, RhCl3's dose is over 10,000 times its vapour pressure at 50 to 575 °C, so it would probably just condense there. The model doesn't let it, so any growth there may be false. Near or below the simulated amounts of Cl*, DFT's layers rebuild the face or react, so their saturation is unsure, and a real face may go on reacting.", "rev-vdW-DF2": 423.0, "r²SCAN+rVV10": 498.0, "optB88-vdW": 423.0, "RPBE": 348.0}, {"member": "RhCp(CO)2", "note": "No temperature can be given in rev-vdW-DF2, r²SCAN+rVV10, optB88-vdW and RPBE. The precursor's carbon has no sink in the model's main runs, so any that stays shuts the face, and limits the growth by assumption. A lack of deposition by the precursor alone, or a window's upper end, is therefore no sign that it's stable. In the other limit, if its carbon can also become graphite with no barrier, which may be too easy, the precursor alone first goes on depositing at 625 °C in rev-vdW-DF2."}, {"member": "RhF6", "note": "None up to 923 K in rev-vdW-DF2, r²SCAN+rVV10, optB88-vdW and RPBE. Near or below the simulated amounts of F*, DFT's layers rebuild the face or react, so their saturation is unsure, and a real face may go on reacting."}, {"member": "RhH(PF3)4", "note": "None up to 923 K in RPBE. Any metal from the precursor by itself grows at this compound face's rates, though it would soon cover the face, so such growth may be false.", "rev-vdW-DF2": 848.0, "r²SCAN+rVV10": 848.0, "optB88-vdW": 773.0}, {"member": "[RhCl(CO)2]2", "note": "Any metal from the precursor by itself grows at this compound face's rates, though it would soon cover the face, so such growth may be false. The precursor's carbon has no sink in the model's main runs, so any that stays shuts the face, and limits the growth by assumption. A lack of deposition by the precursor alone, or a window's upper end, is therefore no sign that it's stable. In the other limit, if its carbon can also become graphite with no barrier, which may be too easy, the precursor alone first goes on depositing at 325 °C in rev-vdW-DF2. RhCl3 (which is assumed to be as volatile as RhI3) leaves as fast as its vapour pressure in the model allows at 550 to 625 °C in r²SCAN+rVV10. That rate is an upper bound, and the pressure can be several powers of ten off, so any etching, onset or end of growth there is unsure. Near or below the simulated amounts of Cl*, DFT's layers rebuild the face or react, so their saturation is unsure, and a real face may go on reacting.", "rev-vdW-DF2": 598.0, "r²SCAN+rVV10": 648.0, "optB88-vdW": 623.0, "RPBE": 648.0}, {"member": "[RhCl(PF3)2]2", "note": "Any metal from the precursor by itself grows at this compound face's rates, though it would soon cover the face, so such growth may be false. Near or below the simulated amounts of Cl*, DFT's layers rebuild the face or react, so their saturation is unsure, and a real face may go on reacting.", "rev-vdW-DF2": 648.0, "r²SCAN+rVV10": 723.0, "optB88-vdW": 673.0, "RPBE": 748.0}]}, {"quantity": "the lowest temperature at which one dose of the precursor by itself leaves a C atom a nm² in broken ligands, in K", "methods_and_checks": ["Our own mean-field simulations of thermal ALD on one face of the film, every 25 °C from 50 to 650 °C, with rate constants from plane-wave DFT: rev-vdW-DF2's structures and vibrations, and each functional's single points. The model has only the film's own surface and buries free carbon only where a quantity says so, so it can miss the decomposition that ends a real window. It assumes that by-products never return, so that an uphill cycle can run, that a dose of Si or B limits itself, and that just one layer of a compound film can react in a cycle, and mixes freely. It also assumes that H and a co-reactant's own species don't crowd the precursor's, though in DFT's layers they do. Many windows rest on that, so a note gives rev-vdW-DF2's value with shared crowding where it differs. Each cycle has its own list of steps, whose choice can change a carbon-bearing precursor's growth hundreds of times, and decide whether there is any. A full layer can jam, since a step's products need their whole size in it, which can give a false lack of growth. Growth can be very sensitive to those sizes: making one residue 7% smaller cut one cycle's a hundredfold, and giving fragments that differ only in H their own sizes, in place of one, moved some onsets by over 200 K, in several functionals alike. Growth counts as the film's where it's near its composition, the precursor doesn't go on depositing with its residues, and no one foreign solid stays favoured, with over one atom a nm² of its foreign elements on the face, through all the doses (in unlimited growth, the precursor's) of the last cycle, or of most of the last ones where they swing. One usually is after some dose, so a real film may be impure. Growth doesn't count as self-limited where a longer dose of the precursor, or of a co-reactant with Al or Zn, was found to raise the deposit steeply, to several layers. All four functionals put every checked deposition from a halide, a carbonyl or RuO4 too far uphill, by about half of its enthalpy's mean size, so a lack of growth, or etching, may be false even where they agree. This model missed our pass mark against published processes (70% of each outcome right, and temperatures within 50 K, better than guessing their median and 75% in order). So did an earlier version, whose cases guided its changes. It ran at its own doses, on flat faces, and is fitted to no case, but wasn't built blind to any. Growth counted, self-limited or not, at any temperature that the paper tried, unless one foreign solid stayed favoured. The figures are rev-vdW-DF2's. Its new cases are too few for a pass. Of 6 processes that grew the metal, it grew it in 3, but all of those are just old cases with one more dose. In 6 that grew an oxide or a nitride, it grew no metal, but nothing else either. For 7 precursors, its temperatures of decomposition were a mean 219 K from the published ones (42% of the absolute temperature; +162 K with its sign), or 120 K (23%; +40 K) if their carbon can become graphite, against 85 K for guessing their median. Many of the published ones are only upper bounds, and one is disputed. On the old cases, which are no test of the changes, it grew the metal in 19 of the 24 that did (RPBE in 4, and rev-vdW-DF2 in 2 if every adsorbate crowds every other), and wrongly in 3 of the 11 that didn't. It was off by 78 K (16%; +58 K) in 18 lowest reported temperatures of growth, against 47 K for guessing, and by 267 K (50%; +255 K) in 8 of decomposition, or 126 K (24%; +37 K) with graphite, against 86 K. Temperatures outside 50 to 650 °C count as those ends, and without graphite 9 of the 15 precursors didn't decompose below 650 °C. Most of the processes that grew the metal burn the ligands of Ru, Rh or Ir, and none confirms the model's growth from a chloride, or of a silicide or an aluminide. The model also missed our pass mark on published processes for Co, Cu, Ni, Pt, W and four nitrides, with no silicide or aluminide among them. They were listed beforehand, but the model was then changed after runs on closely related cycles, and a few weren't calculated. In rev-vdW-DF2 it grew the metal in 13 of 15 that did (7 if every adsorbate crowds every other, and 4 in RPBE), though two of those were only a Cu precursor's own decomposition. The count stayed at 13 until more of nitrogen's steps were added, which made it 14, but that came after these results had been seen, so the gain is no test. It grew the metal in just 2 of 12 more that had been set aside as poorer tests. It grew a conducting nitride in 2 of 10 that did, and only from 450 °C. Of 28 that gave an oxide, another nitride or nothing, it wrongly grew the conductor in 11 (4 with that crowding), and nothing in 14. With O₂ or O₃ as the only co-reactant, all 12 processes of Co, Cu, Ni and W really gave oxides, but it gave the metal in 7. It was off by a mean 122 K (23% of the absolute temperature; +89 K with its sign) in 11 lowest reported temperatures of growth, most of all on the nitrides, against 79 K for guessing their median. In 11 temperatures of decomposition, many only bounds and none on Cu or Ni, it was off by 264 K (51%; +264 K), or 135 K (26%; +84 K) with graphite, against 66 K. Those figures count as 650 °C the 2 that didn't grow below that, and the 7 that didn't decompose (1 with graphite)."], "members": [{"member": "Rh(C2H4)2Cp", "note": "None up to 923 K in RPBE. Perhaps lower in rev-vdW-DF2 and r²SCAN+rVV10. The precursor's carbon has no sink in the model's main runs, so any that stays shuts the face, and limits the growth by assumption. A lack of deposition by the precursor alone, or a window's upper end, is therefore no sign that it's stable. In the other limit, if its carbon can also become graphite with no barrier, which may be too easy, the precursor alone first goes on depositing at 600 °C in rev-vdW-DF2.", "rev-vdW-DF2": 323.0, "r²SCAN+rVV10": 323.0, "optB88-vdW": 573.0}, {"member": "Rh(CH2CHCH2)(CO)2", "note": "Perhaps lower in optB88-vdW. With shared crowding, 498 K. Any metal from the precursor by itself grows at this compound face's rates, though it would soon cover the face, so such growth may be false. The precursor's carbon has no sink in the model's main runs, so any that stays shuts the face, and limits the growth by assumption. A lack of deposition by the precursor alone, or a window's upper end, is therefore no sign that it's stable.", "rev-vdW-DF2": 348.0, "optB88-vdW": 323.0}, {"member": "Rh(CH2CHCH2)3", "note": "Perhaps lower in rev-vdW-DF2, r²SCAN+rVV10 and optB88-vdW. Any metal from the precursor by itself grows at this compound face's rates, though it would soon cover the face, so such growth may be false. As the precursor lands, a ligand already lets go of much of its hold on the metal, so its binding includes that, and its first barriers aren't those of the whole molecule. Whether a search finds such a form is partly chance, and can make similar precursors' binding differ by over 2 eV. The precursor's carbon has no sink in the model's main runs, so any that stays shuts the face, and limits the growth by assumption. A lack of deposition by the precursor alone, or a window's upper end, is therefore no sign that it's stable.", "rev-vdW-DF2": 323.0, "r²SCAN+rVV10": 323.0, "optB88-vdW": 323.0, "RPBE": 398.0}, {"member": "Rh(Me-amd)(CO)2", "note": "Perhaps lower in rev-vdW-DF2, r²SCAN+rVV10, optB88-vdW and RPBE. With shared crowding, 423 K. Any metal from the precursor by itself grows at this compound face's rates, though it would soon cover the face, so such growth may be false. As the precursor lands, a ligand already lets go of much of its hold on the metal, so its binding includes that, and its first barriers aren't those of the whole molecule. Whether a search finds such a form is partly chance, and can make similar precursors' binding differ by over 2 eV. The precursor's carbon has no sink in the model's main runs, so any that stays shuts the face, and limits the growth by assumption. A lack of deposition by the precursor alone, or a window's upper end, is therefore no sign that it's stable. In the other limit, if its carbon can also become graphite with no barrier, which may be too easy, the precursor alone first goes on depositing at 175 °C in rev-vdW-DF2.", "rev-vdW-DF2": 323.0, "r²SCAN+rVV10": 323.0, "optB88-vdW": 323.0, "RPBE": 323.0}, {"member": "Rh(acac)(CO)2", "note": "Perhaps lower in rev-vdW-DF2, r²SCAN+rVV10, optB88-vdW and RPBE. Any metal from the precursor by itself grows at this compound face's rates, though it would soon cover the face, so such growth may be false. As the precursor lands, a ligand already lets go of much of its hold on the metal, so its binding includes that, and its first barriers aren't those of the whole molecule. Whether a search finds such a form is partly chance, and can make similar precursors' binding differ by over 2 eV. The precursor's carbon has no sink in the model's main runs, so any that stays shuts the face, and limits the growth by assumption. A lack of deposition by the precursor alone, or a window's upper end, is therefore no sign that it's stable. In the other limit, if its carbon can also become graphite with no barrier, which may be too easy, the precursor alone first goes on depositing at 575 °C in rev-vdW-DF2. Near or below the simulated amounts of O*, DFT's layers rebuild the face or react, so their saturation is unsure, and a real face may go on reacting.", "rev-vdW-DF2": 323.0, "r²SCAN+rVV10": 323.0, "optB88-vdW": 323.0, "RPBE": 323.0}, {"member": "Rh(acac)3", "note": "None up to 923 K in RPBE. Perhaps lower in rev-vdW-DF2, r²SCAN+rVV10 and optB88-vdW. Any metal from the precursor by itself grows at this compound face's rates, though it would soon cover the face, so such growth may be false. The precursor's carbon has no sink in the model's main runs, so any that stays shuts the face, and limits the growth by assumption. A lack of deposition by the precursor alone, or a window's upper end, is therefore no sign that it's stable. In the other limit, if its carbon can also become graphite with no barrier, which may be too easy, the precursor alone first goes on depositing at 375 °C in rev-vdW-DF2.", "rev-vdW-DF2": 323.0, "r²SCAN+rVV10": 323.0, "optB88-vdW": 323.0}, {"member": "RhCp(CO)2", "note": "Perhaps lower in rev-vdW-DF2, r²SCAN+rVV10 and optB88-vdW. With shared crowding, 548 K. The precursor's carbon has no sink in the model's main runs, so any that stays shuts the face, and limits the growth by assumption. A lack of deposition by the precursor alone, or a window's upper end, is therefore no sign that it's stable. In the other limit, if its carbon can also become graphite with no barrier, which may be too easy, the precursor alone first goes on depositing at 625 °C in rev-vdW-DF2.", "rev-vdW-DF2": 323.0, "r²SCAN+rVV10": 323.0, "optB88-vdW": 323.0, "RPBE": 748.0}, {"member": "[RhCl(CO)2]2", "note": "None up to 923 K in rev-vdW-DF2, r²SCAN+rVV10, optB88-vdW and RPBE. Any metal from the precursor by itself grows at this compound face's rates, though it would soon cover the face, so such growth may be false. The precursor's carbon has no sink in the model's main runs, so any that stays shuts the face, and limits the growth by assumption. A lack of deposition by the precursor alone, or a window's upper end, is therefore no sign that it's stable. In the other limit, if its carbon can also become graphite with no barrier, which may be too easy, the precursor alone first goes on depositing at 325 °C in rev-vdW-DF2. RhCl3 (which is assumed to be as volatile as RhI3) leaves as fast as its vapour pressure in the model allows at 550 to 625 °C in r²SCAN+rVV10. That rate is an upper bound, and the pressure can be several powers of ten off, so any etching, onset or end of growth there is unsure. Near or below the simulated amounts of Cl*, DFT's layers rebuild the face or react, so their saturation is unsure, and a real face may go on reacting."}]}, {"quantity": "the lowest temperature at which the precursor by itself goes on depositing if its carbon can also become graphite with no barrier, in K", "methods_and_checks": ["Our own mean-field simulations of thermal ALD on one face of the film, every 25 °C from 50 to 650 °C, with rate constants from plane-wave DFT: rev-vdW-DF2's structures and vibrations, and each functional's single points. The model has only the film's own surface and buries free carbon only where a quantity says so, so it can miss the decomposition that ends a real window. It assumes that by-products never return, so that an uphill cycle can run, that a dose of Si or B limits itself, and that just one layer of a compound film can react in a cycle, and mixes freely. It also assumes that H and a co-reactant's own species don't crowd the precursor's, though in DFT's layers they do. Many windows rest on that, so a note gives rev-vdW-DF2's value with shared crowding where it differs. Each cycle has its own list of steps, whose choice can change a carbon-bearing precursor's growth hundreds of times, and decide whether there is any. A full layer can jam, since a step's products need their whole size in it, which can give a false lack of growth. Growth can be very sensitive to those sizes: making one residue 7% smaller cut one cycle's a hundredfold, and giving fragments that differ only in H their own sizes, in place of one, moved some onsets by over 200 K, in several functionals alike. Growth counts as the film's where it's near its composition, the precursor doesn't go on depositing with its residues, and no one foreign solid stays favoured, with over one atom a nm² of its foreign elements on the face, through all the doses (in unlimited growth, the precursor's) of the last cycle, or of most of the last ones where they swing. One usually is after some dose, so a real film may be impure. Growth doesn't count as self-limited where a longer dose of the precursor, or of a co-reactant with Al or Zn, was found to raise the deposit steeply, to several layers. All four functionals put every checked deposition from a halide, a carbonyl or RuO4 too far uphill, by about half of its enthalpy's mean size, so a lack of growth, or etching, may be false even where they agree. This model missed our pass mark against published processes (70% of each outcome right, and temperatures within 50 K, better than guessing their median and 75% in order). So did an earlier version, whose cases guided its changes. It ran at its own doses, on flat faces, and is fitted to no case, but wasn't built blind to any. Growth counted, self-limited or not, at any temperature that the paper tried, unless one foreign solid stayed favoured. The figures are rev-vdW-DF2's. Its new cases are too few for a pass. Of 6 processes that grew the metal, it grew it in 3, but all of those are just old cases with one more dose. In 6 that grew an oxide or a nitride, it grew no metal, but nothing else either. For 7 precursors, its temperatures of decomposition were a mean 219 K from the published ones (42% of the absolute temperature; +162 K with its sign), or 120 K (23%; +40 K) if their carbon can become graphite, against 85 K for guessing their median. Many of the published ones are only upper bounds, and one is disputed. On the old cases, which are no test of the changes, it grew the metal in 19 of the 24 that did (RPBE in 4, and rev-vdW-DF2 in 2 if every adsorbate crowds every other), and wrongly in 3 of the 11 that didn't. It was off by 78 K (16%; +58 K) in 18 lowest reported temperatures of growth, against 47 K for guessing, and by 267 K (50%; +255 K) in 8 of decomposition, or 126 K (24%; +37 K) with graphite, against 86 K. Temperatures outside 50 to 650 °C count as those ends, and without graphite 9 of the 15 precursors didn't decompose below 650 °C. Most of the processes that grew the metal burn the ligands of Ru, Rh or Ir, and none confirms the model's growth from a chloride, or of a silicide or an aluminide. The model also missed our pass mark on published processes for Co, Cu, Ni, Pt, W and four nitrides, with no silicide or aluminide among them. They were listed beforehand, but the model was then changed after runs on closely related cycles, and a few weren't calculated. In rev-vdW-DF2 it grew the metal in 13 of 15 that did (7 if every adsorbate crowds every other, and 4 in RPBE), though two of those were only a Cu precursor's own decomposition. The count stayed at 13 until more of nitrogen's steps were added, which made it 14, but that came after these results had been seen, so the gain is no test. It grew the metal in just 2 of 12 more that had been set aside as poorer tests. It grew a conducting nitride in 2 of 10 that did, and only from 450 °C. Of 28 that gave an oxide, another nitride or nothing, it wrongly grew the conductor in 11 (4 with that crowding), and nothing in 14. With O₂ or O₃ as the only co-reactant, all 12 processes of Co, Cu, Ni and W really gave oxides, but it gave the metal in 7. It was off by a mean 122 K (23% of the absolute temperature; +89 K with its sign) in 11 lowest reported temperatures of growth, most of all on the nitrides, against 79 K for guessing their median. In 11 temperatures of decomposition, many only bounds and none on Cu or Ni, it was off by 264 K (51%; +264 K), or 135 K (26%; +84 K) with graphite, against 66 K. Those figures count as 650 °C the 2 that didn't grow below that, and the 7 that didn't decompose (1 with graphite)."], "members": [{"member": "Rh(C2H4)2Cp", "note": "No temperature can be given in RPBE. The precursor's carbon has no sink in the model's main runs, so any that stays shuts the face, and limits the growth by assumption. A lack of deposition by the precursor alone, or a window's upper end, is therefore no sign that it's stable. In the other limit, if its carbon can also become graphite with no barrier, which may be too easy, the precursor alone first goes on depositing at 600 °C in rev-vdW-DF2.", "rev-vdW-DF2": 873.0, "r²SCAN+rVV10": 923.0, "optB88-vdW": 873.0}, {"member": "Rh(CH2CHCH2)(CO)2", "note": "Any metal from the precursor by itself grows at this compound face's rates, though it would soon cover the face, so such growth may be false. The precursor's carbon has no sink in the model's main runs, so any that stays shuts the face, and limits the growth by assumption. A lack of deposition by the precursor alone, or a window's upper end, is therefore no sign that it's stable.", "rev-vdW-DF2": 573.0, "r²SCAN+rVV10": 598.0, "optB88-vdW": 598.0, "RPBE": 498.0}, {"member": "Rh(CH2CHCH2)3", "note": "With shared crowding, 598 K. Any metal from the precursor by itself grows at this compound face's rates, though it would soon cover the face, so such growth may be false. As the precursor lands, a ligand already lets go of much of its hold on the metal, so its binding includes that, and its first barriers aren't those of the whole molecule. Whether a search finds such a form is partly chance, and can make similar precursors' binding differ by over 2 eV. The precursor's carbon has no sink in the model's main runs, so any that stays shuts the face, and limits the growth by assumption. A lack of deposition by the precursor alone, or a window's upper end, is therefore no sign that it's stable.", "rev-vdW-DF2": 573.0, "r²SCAN+rVV10": 623.0, "optB88-vdW": 598.0, "RPBE": 573.0}, {"member": "Rh(Me-amd)(CO)2", "note": "Any metal from the precursor by itself grows at this compound face's rates, though it would soon cover the face, so such growth may be false. As the precursor lands, a ligand already lets go of much of its hold on the metal, so its binding includes that, and its first barriers aren't those of the whole molecule. Whether a search finds such a form is partly chance, and can make similar precursors' binding differ by over 2 eV. The precursor's carbon has no sink in the model's main runs, so any that stays shuts the face, and limits the growth by assumption. A lack of deposition by the precursor alone, or a window's upper end, is therefore no sign that it's stable. In the other limit, if its carbon can also become graphite with no barrier, which may be too easy, the precursor alone first goes on depositing at 175 °C in rev-vdW-DF2.", "r²SCAN+rVV10": 473.0, "optB88-vdW": 423.0, "RPBE": 473.0}, {"member": "Rh(acac)(CO)2", "note": "No temperature can be given in r²SCAN+rVV10 and optB88-vdW. With shared crowding, 748 K. Any metal from the precursor by itself grows at this compound face's rates, though it would soon cover the face, so such growth may be false. As the precursor lands, a ligand already lets go of much of its hold on the metal, so its binding includes that, and its first barriers aren't those of the whole molecule. Whether a search finds such a form is partly chance, and can make similar precursors' binding differ by over 2 eV. The precursor's carbon has no sink in the model's main runs, so any that stays shuts the face, and limits the growth by assumption. A lack of deposition by the precursor alone, or a window's upper end, is therefore no sign that it's stable. In the other limit, if its carbon can also become graphite with no barrier, which may be too easy, the precursor alone first goes on depositing at 575 °C in rev-vdW-DF2. Near or below the simulated amounts of O*, DFT's layers rebuild the face or react, so their saturation is unsure, and a real face may go on reacting.", "rev-vdW-DF2": 848.0, "RPBE": 773.0}, {"member": "Rh(acac)3", "note": "No temperature can be given in RPBE. Any metal from the precursor by itself grows at this compound face's rates, though it would soon cover the face, so such growth may be false. The precursor's carbon has no sink in the model's main runs, so any that stays shuts the face, and limits the growth by assumption. A lack of deposition by the precursor alone, or a window's upper end, is therefore no sign that it's stable. In the other limit, if its carbon can also become graphite with no barrier, which may be too easy, the precursor alone first goes on depositing at 375 °C in rev-vdW-DF2.", "rev-vdW-DF2": 648.0, "r²SCAN+rVV10": 923.0, "optB88-vdW": 923.0}, {"member": "RhCp(CO)2", "note": "The precursor's carbon has no sink in the model's main runs, so any that stays shuts the face, and limits the growth by assumption. A lack of deposition by the precursor alone, or a window's upper end, is therefore no sign that it's stable. In the other limit, if its carbon can also become graphite with no barrier, which may be too easy, the precursor alone first goes on depositing at 625 °C in rev-vdW-DF2.", "rev-vdW-DF2": 898.0, "r²SCAN+rVV10": 923.0, "optB88-vdW": 873.0, "RPBE": 898.0}, {"member": "[RhCl(CO)2]2", "note": "Any metal from the precursor by itself grows at this compound face's rates, though it would soon cover the face, so such growth may be false. The precursor's carbon has no sink in the model's main runs, so any that stays shuts the face, and limits the growth by assumption. A lack of deposition by the precursor alone, or a window's upper end, is therefore no sign that it's stable. In the other limit, if its carbon can also become graphite with no barrier, which may be too easy, the precursor alone first goes on depositing at 325 °C in rev-vdW-DF2. RhCl3 (which is assumed to be as volatile as RhI3) leaves as fast as its vapour pressure in the model allows at 550 to 625 °C in r²SCAN+rVV10. That rate is an upper bound, and the pressure can be several powers of ten off, so any etching, onset or end of growth there is unsure. Near or below the simulated amounts of Cl*, DFT's layers rebuild the face or react, so their saturation is unsure, and a real face may go on reacting.", "rev-vdW-DF2": 598.0, "r²SCAN+rVV10": 648.0, "optB88-vdW": 623.0, "RPBE": 648.0}]}, {"quantity": "the width of the film's window of self-limited growth up to 400 °C, in K (25 for each temperature in it)"}]}